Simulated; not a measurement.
{"series": "OH replaced by X (4.7 per nm², or 2/3 for each (1×1) cell of the unreconstructed face), on hydroxylated anatase TiO₂(001), with 4.7 terminal OH per nm²", "what_changes": "the halogen X", "about": "These values are gathered from the members' own records, and the series may have further members that aren't given here. A pair of members is compared in the methods that have both. The methods disagree on it if two put it in opposite orders, each by more than any stated margin, and it's otherwise too close to tell if one is within that margin. Signs are counted likewise. A percentage is null where the mean size is within the margin. Agreement between methods doesn't show that they're right.", "quantities": [{"quantity": "the mean energy of OH(surface) + HX(g) → X(surface) + H₂O(g), in eV", "methods_and_checks": ["r²SCAN+rVV10, on the lowest structures that a search on learned potentials and DFT's relaxations found. A mean or a change counts from the starting surface. RPBE, rev-vdW-DF2 and HSE06 are single points on the r²SCAN+rVV10 structures and lattice, and of those only rev-vdW-DF2 has dispersion. The cell keeps the untreated lattice, so a modified layer can be strained. Energies have no zero-point, thermal or spin–orbit terms, and none is a barrier. These values haven't been checked against measurements."], "members": [{"member": "F", "note": "The added atoms lie on the surface, and break none of its back bonds.", "r²SCAN+rVV10": -0.34, "RPBE": -0.46, "rev-vdW-DF2": -0.32, "HSE06": -0.36}, {"member": "Cl", "note": "The added atoms lie on the surface, and break none of its back bonds.", "r²SCAN+rVV10": -0.01, "RPBE": 0.1, "rev-vdW-DF2": 0.02, "HSE06": 0.08}, {"member": "Br", "note": "The added atoms lie on the surface, and break none of its back bonds.", "r²SCAN+rVV10": -0.09, "RPBE": 0.06, "rev-vdW-DF2": -0.05, "HSE06": 0.03}], "agreement": {"margin": 0.03, "all methods": {"on_each_member's_sign": {"agree": 1, "disagree": 1, "too_close_to_tell": 1}, "on_each_pair's_order": {"agree": 3, "disagree": 0}}, "RPBE against r²SCAN+rVV10": {"on_each_member's_sign": {"agree": 1, "disagree": 1, "too_close_to_tell": 1}, "on_each_pair's_order": {"agree": 3, "disagree": 0}, "mean_difference": 0.0467, "mean_absolute_difference_as_percent_of_the_mean_size": 86.4, "mean_absolute_difference_in_changes_between_members_as_percent_of_their_mean_size": 81.8}, "rev-vdW-DF2 against r²SCAN+rVV10": {"on_each_member's_sign": {"agree": 2, "disagree": 0, "too_close_to_tell": 1}, "on_each_pair's_order": {"agree": 3, "disagree": 0}, "mean_difference": 0.03, "mean_absolute_difference_as_percent_of_the_mean_size": 20.5, "mean_absolute_difference_in_changes_between_members_as_percent_of_their_mean_size": 6.1}, "HSE06 against r²SCAN+rVV10": {"on_each_member's_sign": {"agree": 1, "disagree": 0, "too_close_to_tell": 2}, "on_each_pair's_order": {"agree": 3, "disagree": 0}, "mean_difference": 0.0633, "mean_absolute_difference_as_percent_of_the_mean_size": 52.3, "mean_absolute_difference_in_changes_between_members_as_percent_of_their_mean_size": 42.4}}}, {"quantity": "the rise of the vacuum level over the slab's inside, in eV", "methods_and_checks": ["r²SCAN+rVV10, on the lowest structures that a search on learned potentials and DFT's relaxations found. A mean or a change counts from the starting surface. RPBE, rev-vdW-DF2 and HSE06 are single points on the r²SCAN+rVV10 structures and lattice, and of those only rev-vdW-DF2 has dispersion. The cell keeps the untreated lattice, so a modified layer can be strained. Energies have no zero-point, thermal or spin–orbit terms, and none is a barrier. These values haven't been checked against measurements."], "members": [{"member": "F", "r²SCAN+rVV10": 0.94, "RPBE": 0.91, "rev-vdW-DF2": 0.93, "HSE06": 0.97}, {"member": "Cl", "r²SCAN+rVV10": 0.7, "RPBE": 0.74, "rev-vdW-DF2": 0.68, "HSE06": 0.65}, {"member": "Br", "r²SCAN+rVV10": 0.68, "RPBE": 0.69, "rev-vdW-DF2": 0.61, "HSE06": 0.64}], "agreement": {"margin": 0.03, "all methods": {"on_each_member's_sign": {"agree": 3, "disagree": 0}, "on_each_pair's_order": {"agree": 2, "disagree": 0, "too_close_to_tell": 1}}, "RPBE against r²SCAN+rVV10": {"on_each_member's_sign": {"agree": 3, "disagree": 0}, "on_each_pair's_order": {"agree": 2, "disagree": 0, "too_close_to_tell": 1}, "mean_difference": 0.00667, "mean_absolute_difference_as_percent_of_the_mean_size": 3.4, "mean_absolute_difference_in_changes_between_members_as_percent_of_their_mean_size": 26.9}, "rev-vdW-DF2 against r²SCAN+rVV10": {"on_each_member's_sign": {"agree": 3, "disagree": 0}, "on_each_pair's_order": {"agree": 2, "disagree": 0, "too_close_to_tell": 1}, "mean_difference": -0.0333, "mean_absolute_difference_as_percent_of_the_mean_size": 4.3, "mean_absolute_difference_in_changes_between_members_as_percent_of_their_mean_size": 23.1}, "HSE06 against r²SCAN+rVV10": {"on_each_member's_sign": {"agree": 3, "disagree": 0}, "on_each_pair's_order": {"agree": 2, "disagree": 0, "too_close_to_tell": 1}, "mean_difference": -0.02, "mean_absolute_difference_as_percent_of_the_mean_size": 5.2, "mean_absolute_difference_in_changes_between_members_as_percent_of_their_mean_size": 30.8}}}, {"quantity": "the energy to take off TiX₄(g), in eV", "methods_and_checks": ["r²SCAN+rVV10. Each value is one local removal from the lowest structure that a search found, with ligands from within 5 Å. What stays behind was only relaxed, so a value is an upper bound, and can jump by several eV between members with the atom that was within reach and how well its hole heals. All the methods share those structures, so their agreement doesn't make such a jump a trend in etching. None has been checked against a measurement. RPBE, rev-vdW-DF2 and HSE06 are single points on the r²SCAN+rVV10 structures and lattice, and of those only rev-vdW-DF2 has dispersion. The cell keeps the untreated lattice, so a modified layer can be strained. Energies have no zero-point, thermal or spin–orbit terms, and none is a barrier."], "members": [{"member": "F", "note": "Bonds cut: 4 Ti–O and 3 Ti–F. It had 1 of its 4 ligands, and took 3 from other atoms.", "r²SCAN+rVV10": 6.27, "RPBE": 4.02, "rev-vdW-DF2": 5.48, "HSE06": 5.54}, {"member": "Cl", "note": "Bonds cut: 4 Ti–O and 5 Ti–Cl. It had 1 of its 4 ligands, and took 3 from other atoms. With the rest in its lowest known form it would be 4.80 eV in r²SCAN+rVV10.", "r²SCAN+rVV10": 6.17, "RPBE": 3.16, "rev-vdW-DF2": 5.36, "HSE06": 4.9}, {"member": "Br", "note": "Bonds cut: 4 Ti–O and 5 Ti–Br. It had 1 of its 4 ligands, and took 3 from other atoms.", "r²SCAN+rVV10": 6.36, "RPBE": 3.16, "rev-vdW-DF2": 5.53, "HSE06": 4.98}], "agreement": {"margin": 0.03, "all methods": {"on_each_member's_sign": {"agree": 3, "disagree": 0}, "on_each_pair's_order": {"agree": 1, "disagree": 1, "too_close_to_tell": 1}}, "RPBE against r²SCAN+rVV10": {"on_each_member's_sign": {"agree": 3, "disagree": 0}, "on_each_pair's_order": {"agree": 1, "disagree": 1, "too_close_to_tell": 1}, "mean_difference": -2.82, "mean_absolute_difference_as_percent_of_the_mean_size": 45.0, "mean_absolute_difference_in_changes_between_members_as_percent_of_their_mean_size": 500.0}, "rev-vdW-DF2 against r²SCAN+rVV10": {"on_each_member's_sign": {"agree": 3, "disagree": 0}, "on_each_pair's_order": {"agree": 3, "disagree": 0}, "mean_difference": -0.81, "mean_absolute_difference_as_percent_of_the_mean_size": 12.9, "mean_absolute_difference_in_changes_between_members_as_percent_of_their_mean_size": 21.1}, "HSE06 against r²SCAN+rVV10": {"on_each_member's_sign": {"agree": 3, "disagree": 0}, "on_each_pair's_order": {"agree": 2, "disagree": 1}, "mean_difference": -1.13, "mean_absolute_difference_as_percent_of_the_mean_size": 18.0, "mean_absolute_difference_in_changes_between_members_as_percent_of_their_mean_size": 342.1}}}]}